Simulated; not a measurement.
{"series": "Local modes of an atom on a site of Ge in germanium", "what_changes": "the atom, with its charge", "about": "These values are gathered from the members' own records, and the series may have further members that aren't given here. A pair of members is compared in the methods that have both. The methods disagree on it if two put it in opposite orders, each by more than any stated margin, and it's otherwise too close to tell if one is within that margin. Signs are counted likewise. A percentage is null where the mean size is within the margin. Agreement between methods doesn't show that they're right.", "quantities": [{"quantity": "the harmonic wavenumber of the highest local vibrational mode of the defect's light atoms and their neighbours, in cm⁻¹", "methods_and_checks": ["Plane-wave PAW DFT in VASP, by finite displacements, in cells of 64 to 224 sites. Each method relaxes the defect itself, on one fixed lattice. A mode counts as local only outside the host's phonon bands, so a defect with none may still vibrate faster than one whose mode lies in a gap between them. Another method's value is for the mode that is highest in r²SCAN, though it may not be that method's own highest. It's r²SCAN's value times their ratio, which may be from a smaller cell or fewer k-points. A small v is a vacancy. For modes of heavier atoms, r²SCAN passed a check against 45 measured lines in semiconductors, with none in an oxide. It found no mode for one. Its harmonic values of the rest were 2.0% off on average and 9% at worst, and its changes between defects in one host were 8% off, with the right sign in 269 of the 270 that were over 3%. HSE06 was about 2% off, and PBEsol and RPBE 3 to 4% too low."], "members": [{"member": "Be_Ge(-2)", "note": "In r²SCAN it lies 79% above the host's phonon bands. The light atom with the largest share is Be (93%), which is nearest to Ge at 2.25 Å and Ge at 2.25 Å.", "r²SCAN": 530.0, "HSE06": 543.0, "PBEsol": 535.0, "RPBE": 553.0}, {"member": "B_Ge(-1)", "note": "In r²SCAN it lies 80% above the host's phonon bands. The light atom with the largest share is B (93%), which is nearest to Ge at 2.16 Å and Ge at 2.16 Å.", "r²SCAN": 533.0, "HSE06": 546.0, "PBEsol": 531.0, "RPBE": 543.0}, {"member": "C_Ge(0)", "note": "In r²SCAN it lies 71% above the host's phonon bands. The light atom with the largest share is C (94%), which is nearest to Ge at 2.12 Å and Ge at 2.12 Å.", "r²SCAN": 508.0, "HSE06": 528.0, "PBEsol": 504.0, "RPBE": 511.0}, {"member": "N_Ge(+1)", "note": "In r²SCAN it lies 30% above the host's phonon bands. The light atom with the largest share is N (89%), which is nearest to Ge at 2.14 Å and Ge at 2.14 Å.", "r²SCAN": 387.0, "HSE06": 407.0, "PBEsol": 371.0, "RPBE": 383.0}, {"member": "N_Ge(-1)", "note": "In r²SCAN it lies 89% above the host's phonon bands. The light atom with the largest share is N (92%), which is nearest to Ge at 1.95 Å and Ge at 1.95 Å. It's sensitive to the cell's size.", "r²SCAN": 560.0}, {"member": "N_Ge(0)", "note": "In r²SCAN it lies 21% above the host's phonon bands. The light atom with the largest share is N (86%), which is nearest to Ge at 2.14 Å and Ge at 2.14 Å. It's sensitive to the cell's size.", "r²SCAN": 359.0, "PBEsol": 362.0, "RPBE": 367.0}, {"member": "O_Ge(-1)", "note": "In r²SCAN it lies 121% above the host's phonon bands. The light atom with the largest share is O (90%), which is nearest to Ge at 1.83 Å and Ge at 1.83 Å.", "r²SCAN": 655.0, "HSE06": 658.0}, {"member": "O_Ge(-2)", "note": "In r²SCAN it lies 130% above the host's phonon bands. The light atom with the largest share is O (91%), which is nearest to Ge at 1.82 Å and Ge at 1.82 Å.", "r²SCAN": 684.0, "HSE06": 707.0, "PBEsol": 589.0, "RPBE": 568.0}, {"member": "O_Ge(0)", "note": "In r²SCAN it lies 112% above the host's phonon bands. The light atom with the largest share is O (90%), which is nearest to Ge at 1.84 Å and Ge at 1.84 Å. A small gap between its levels may soften it.", "r²SCAN": 628.0, "HSE06": 640.0, "PBEsol": 542.0, "RPBE": 529.0}, {"member": "Mg_Ge(-2)", "note": "In r²SCAN it lies 23% above the host's phonon bands. The light atom with the largest share is Mg (74%), which is nearest to Ge at 2.48 Å and Ge at 2.48 Å.", "r²SCAN": 364.0, "HSE06": 363.0, "PBEsol": 355.0, "RPBE": 371.0}, {"member": "Al_Ge(-1)", "note": "In r²SCAN it lies 27% above the host's phonon bands. The light atom with the largest share is Al (76%), which is nearest to Ge at 2.44 Å and Ge at 2.44 Å.", "r²SCAN": 378.0, "HSE06": 379.0, "PBEsol": 368.0, "RPBE": 380.0}, {"member": "Si_Ge(0)", "note": "In r²SCAN it lies 29% above the host's phonon bands. The light atom with the largest share is Si (79%), which is nearest to Ge at 2.41 Å and Ge at 2.41 Å.", "r²SCAN": 383.0, "HSE06": 386.0, "PBEsol": 370.0, "RPBE": 380.0}, {"member": "P_Ge(+1)", "note": "In r²SCAN it lies 14% above the host's phonon bands. The light atom with the largest share is P (77%), which is nearest to Ge at 2.42 Å and Ge at 2.42 Å.", "r²SCAN": 337.0, "HSE06": 346.0, "PBEsol": 330.0, "RPBE": 338.0}, {"member": "S_Ge(+1)", "note": "In r²SCAN no such mode was found."}, {"member": "S_Ge(+2)", "note": "In r²SCAN no such mode was found."}, {"member": "S_Ge(0)", "note": "In r²SCAN it lies 1% above the host's phonon bands. The light atom with the largest share is S (52%), which is nearest to Ge at 2.39 Å and Ge at 2.39 Å. Its form may be metastable in r²SCAN. It's sensitive to the cell's size.", "r²SCAN": 301.0, "RPBE": 298.0}], "agreement": {"margin": 10.0, "all methods": {"on_each_member's_sign": {"agree": 13, "disagree": 0}, "on_each_pair's_order": {"agree": 64, "disagree": 2, "too_close_to_tell": 10}}, "RPBE against r²SCAN": {"on_each_member's_sign": {"agree": 12, "disagree": 0}, "on_each_pair's_order": {"agree": 57, "disagree": 2, "too_close_to_tell": 7}, "mean_difference": -14.2, "mean_absolute_difference_as_percent_of_the_mean_size": 5.2, "mean_absolute_difference_in_changes_between_members_as_percent_of_their_mean_size": 28.7}, "HSE06 against r²SCAN": {"on_each_member's_sign": {"agree": 11, "disagree": 0}, "on_each_pair's_order": {"agree": 51, "disagree": 0, "too_close_to_tell": 4}, "mean_difference": 10.5, "mean_absolute_difference_as_percent_of_the_mean_size": 2.2, "mean_absolute_difference_in_changes_between_members_as_percent_of_their_mean_size": 6.6}, "PBEsol against r²SCAN": {"on_each_member's_sign": {"agree": 11, "disagree": 0}, "on_each_pair's_order": {"agree": 46, "disagree": 0, "too_close_to_tell": 9}, "mean_difference": -21.3, "mean_absolute_difference_as_percent_of_the_mean_size": 4.9, "mean_absolute_difference_in_changes_between_members_as_percent_of_their_mean_size": 24.5}}}]}